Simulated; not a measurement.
{"material": "Pbca ZnAs(010) on Cc Cu₂GeSe₃(010)", "family": "junctions of semiconductors and insulators", "design": {"substrate": "Cu2GeSe3", "film": "ZnAs", "fit": 1}, "method": "One abrupt interface between two stoichiometric slabs in vacuum, at 0 K, with the film strained to the substrate. Indices are on the axes of each space group's standard setting. Each crystal was relaxed beforehand in r²SCAN+rVV10 in VASP. The learned potential PET-MAD ranked its faces and endings, and with D3 chose the arrangement, and but for magnetic metals and some other magnets set the film's thinning and inner displacements and each slab's far face, which DFT holds as they are. r²SCAN+rVV10 in our DFT code (PAW, 480 eV, dipole correction) relaxed up to 6 Å on each side of the interface, and the same atoms of each slab alone, for up to three pairs of endings. The values are those of the pair with the highest work of separation less the cost of its two cuts, which is the potential's less what the bare slabs gain in DFT. Band edges are those of the unstrained bulk crystals in HSE06, plus any spin–orbit shift, lined up by the atoms' potentials in each slab's middle, and followed to the interface along any field there. The spin–orbit shifts of Cu₂GeSe₃ are HSE06's own, on that build. They're how far the whole zone's edges move, against the mean potential, when the coupling is turned on. The spin–orbit shifts of ZnAs are from r²SCAN in VASP.", "check_against_measurements": {"summary": "The valence offsets were compared with published measurements on 103 pairs, whatever face was measured, and the conduction offsets on 40, many of them derived from measured gaps. They were 0.91 and 0.93 eV off (root mean square). Half of the valence offsets were within 0.38 eV, but 19 missed by over 1 eV, and the worst by 3.9 eV. Sorted afterwards, those with a face that is said to be made neutral by a partly filled plane, or with a warning of a field, did no better than predicting no change, and those with a gap of over 6 eV were about 1.2 eV off. The work and the dipole are unchecked. About a fifth of the library was added after this comparison: most of its magnets, ordered alloys and semimetals, every crystal of over 24 atoms, and those with Pr, Nd or a noble gas.", "properties": {"valence offset": {"bar": "missed, with a mean error in a change of 0.92 eV, against a bar of 0.35 and 1.76 for predicting no change", "least_change_taken_as_resolved": "0.95 eV"}, "conduction offset": {"bar": "missed, with a mean error in a change of 0.70 eV, against a bar of 0.35 and 1.42 for predicting no change", "least_change_taken_as_resolved": "0.95 eV"}}}, "known_limit": "Our DFT code often warns that a k-mesh, which is shifted off Γ, lacks the crystal's symmetry. For 107 bulk crystals with that warning, the HSE06 gaps were within 0.1 eV of VASP's. Its effect on the slabs is untested.", "warnings": ["Nothing tests how far the two crystals would react in time, or whether this interface could be grown. Other faces, endings or oxygen contents can give very different values."], "caution": "Some of these results are doubtful; see the notes after them.", "substrate": {"formula": "Cu2GeSe3", "space_group": "Cc", "lattice_lengths_A": [6.754, 11.783, 6.797], "face": "(010)", "cells_in_the_ending": 1, "outer_planes_before_relaxing": "CuGeSe₂, Cu₂Se₂ at 1.9 Å", "on_the_relaxed_bare_face": "each element's outermost atom lies at a depth of 0.0 Å for Se, 0.8 Å for Ge and 0.8 Å for Cu", "hse06_gap_eV": 0.43, "r2scan_rvv10_gap_without_spin_orbit_coupling_eV": 0.08, "spin_orbit_coupling_included": true, "bare_ionisation_energy_eV": 5.29, "bare_electron_affinity_eV": 4.86}, "film": {"formula": "ZnAs", "space_group": "Pbca", "lattice_lengths_A": [5.661, 7.215, 7.531], "face": "(010)", "cells_in_the_ending": 1, "outer_planes_before_relaxing": "Zn₂, As₂ at 0.3 Å, As₂ at 1.4 Å, Zn₂ at 1.7 Å", "on_the_relaxed_bare_face": "each element's outermost atom lies at a depth of 0.0 Å for As and 0.7 Å for Zn", "note": "The lattice lengths are the unstrained crystal's, and the bare levels the strained film's.", "hse06_gap_eV": 0.91, "r2scan_rvv10_gap_without_spin_orbit_coupling_eV": 0.78, "spin_orbit_coupling_included": true, "bare_ionisation_energy_eV": 4.84, "bare_electron_affinity_eV": 3.93}, "fit": "2 cells of ZnAs(010) on 2 of Cu₂GeSe₃(010), with [001] along [101], in 86.7 Å² and 208 atoms; the film is strained by +4.3% and −2.5% in the plane and +0.0% along its normal", "values": {"valence_offset_eV": 0.0, "conduction_offset_eV": 0.48, "work_of_separation_J_per_m2": 0.72, "shortest_distance_across_A": 2.34, "interface_dipole_eV": -0.45, "alignment": "between types I and II, as the two valence edges are nearly level"}, "standard_errors": {}, "definitions": {"valence_offset_eV": "The film's valence edge less the substrate's.", "conduction_offset_eV": "The film's conduction edge less the substrate's.", "work_of_separation_J_per_m2": "The energy to part the interface into two relaxed slabs, with the film still strained.", "shortest_distance_across_A": "The shortest distance between an atom of the substrate and one of the film.", "interface_dipole_eV": "How far joining raises the film's levels against the substrate's, from where a common vacuum level puts them."}, "search": ["the learned potential PET-MAD, with D3's dispersion, relaxed 32 placings, and has a work of separation of 0.86 J/m² for this one", "Cu₂GeSe₃ ends, before relaxing and in one cell of its face, in CuGeSe₂, Cu₂Se₂ at 1.9 Å", "ZnAs ends, before relaxing and in one cell of its face, in Zn₂, As₂ at 0.3 Å, As₂ at 1.4 Å, Zn₂ at 1.7 Å"], "other_endings": [], "bonding": "shortest distance across 2.34 Å (Zn–Cu, the film's atom first); contacts within 1.17 times their covalent radii and 0.7 Å of both atoms' shortest: Zn–Cu 1.2 per nm² at 2.34 Å, Zn–Se 2.3 per nm² at 2.40–2.42 Å, Zn–Ge 1.2 per nm² at 2.41 Å, As–Cu 1.2 per nm² at 2.42 Å, As–Se 2.3 per nm² at 2.53–2.55 Å, As–Ge 1.2 per nm² at 2.56 Å", "structure": {"cell_A": [[-4.526, 6.421, 0.0], [-8.983, -6.421, 0.0], [0.0, 0.0, 60.48]], "symbols": "Se Se Cu Ge Cu Se Se Cu Ge Cu Se Se Se Se Cu Ge Cu Se Se Cu Ge Cu Se Se Se Se Cu Ge Cu Se Se Cu Ge Cu Se Se Se Se Cu Ge Cu Se Se Cu Ge Cu Se Se Se Se Cu Ge Cu Se Se Cu Ge Cu Se Se Se Se Cu Ge Cu Se Se Cu Ge Cu Se Se Se Se Cu Ge Cu Se Se Cu Ge Cu Se Se Se Se Cu Ge Cu Se Se Cu Ge Cu Se Se Zn Zn As As As As Zn Zn Zn Zn As As As As Zn Zn Zn Zn As As As As Zn Zn Zn Zn As As As As Zn Zn Zn Zn As As As As Zn Zn Zn Zn As As As As Zn Zn Zn Zn As As As As Zn Zn Zn Zn As As As As Zn Zn Zn Zn As As As As Zn Zn Zn Zn As As As As Zn Zn Zn Zn As As As As Zn Zn Zn Zn As As As As Zn Zn Zn Zn As As As As Zn Zn Zn Zn As As As As Zn Zn", "substrate_atoms": 96, "positions_from_the_learned_potential_A": [[-4.69, 3.98, 6.81], [-2.41, 0.84, 6.71], [-0.51, -0.23, 7.6], [-2.7, 3.0, 7.48], [-3.35, 0.12, 8.81], [-10.21, -2.31, 8.92], [-5.67, 0.87, 8.95], [-7.95, -3.13, 8.88], [-9.09, -6.27, 10.85], [-2.28, 3.2, 10.88], [-4.57, 4.08, 10.88], [-2.38, 0.82, 10.89], [-10.27, -2.38, 12.88], [-5.66, 0.86, 12.88], [-3.39, 0.0, 12.89], [-8.0, -3.07, 12.91], [-0.09, 0.03, 14.8], [-4.59, 4.08, 14.82], [-2.32, 0.86, 14.84], [-2.35, 3.24, 14.86], [-3.51, 0.14, 16.75], [-7.88, -3.21, 16.77], [-10.15, -2.35, 16.78], [-5.77, 0.83, 16.78], [-4.66, 4.04, 18.77], [-2.28, 0.86, 18.77], [-0.01, 0.0, 18.78], [-2.39, 3.35, 18.8], [-3.46, 0.03, 20.69], [-10.19, -2.35, 20.72], [-5.7, 0.86, 20.73], [-7.96, -3.18, 20.76], [-0.13, 0.14, 22.64], [-2.28, 3.21, 22.66], [-4.55, 4.07, 22.67], [-2.4, 0.83, 22.67], [-10.24, -2.37, 24.62], [-5.67, 0.84, 24.66], [-3.41, -0.03, 24.64], [-7.99, -3.07, 24.68], [-0.19, 0.01, 26.47], [-4.57, 4.08, 26.64], [-2.37, 0.88, 26.57], [-2.37, 3.23, 26.54], [-3.42, 0.2, 28.59], [-8.07, -3.4, 28.25], [-10.2, -2.42, 28.51], [-5.76, 0.87, 28.37], [-6.92, -2.44, 6.81], [-9.17, 0.84, 6.71], [-7.26, -0.23, 7.6], [-4.93, -3.42, 7.48], [-10.11, 0.12, 8.81], [-3.46, -2.31, 8.92], [-7.9, -5.55, 8.95], [-5.72, 3.29, 8.88], [-6.86, 0.15, 10.85], [-4.51, -3.22, 10.88], [-6.8, -2.35, 10.88], [-9.14, 0.82, 10.89], [-3.51, -2.38, 12.88], [-7.89, -5.56, 12.88], [-10.15, 0.0, 12.89], [-5.77, 3.35, 12.91], [-6.84, 0.03, 14.8], [-6.81, -2.35, 14.82], [-9.08, 0.86, 14.84], [-4.58, -3.18, 14.86], [-10.26, 0.14, 16.75], [-5.65, 3.21, 16.77], [-3.4, -2.35, 16.78], [-8.0, -5.6, 16.78], [-6.89, -2.38, 18.77], [-9.04, 0.86, 18.77], [-6.77, 0.0, 18.78], [-4.62, -3.07, 18.8], [-10.22, 0.03, 20.69], [-3.44, -2.35, 20.72], [-7.93, -5.56, 20.73], [-5.73, 3.24, 20.76], [-6.88, 0.14, 22.64], [-4.51, -3.21, 22.66], [-6.78, -2.35, 22.67], [-9.15, 0.83, 22.67], [-3.5, -2.41, 24.69], [-7.87, -5.56, 24.67], [-10.14, -0.01, 24.67], [-5.75, 3.35, 24.71], [-6.95, 0.01, 26.5], [-6.78, -2.35, 26.59], [-9.15, 0.84, 26.66], [-4.58, -3.23, 26.63], [-10.09, 0.01, 28.66], [-5.7, 3.31, 28.61], [-3.46, -2.32, 28.57], [-12.48, 0.68, 28.6], [-11.75, -0.94, 53.09], [-6.09, -4.15, 53.08], [-9.45, -1.44, 53.77], [-5.81, -1.8, 53.76], [-9.01, 0.57, 52.42], [-8.26, -5.27, 52.43], [-6.27, 0.1, 52.19], [-7.81, -2.49, 52.19], [-10.01, 0.36, 50.17], [-4.31, -2.94, 50.18], [-10.43, -2.21, 49.9], [-6.86, -2.5, 49.9], [-8.09, 1.44, 48.86], [-7.16, -4.68, 48.86], [-8.51, -1.13, 48.59], [-9.7, -4.22, 48.59], [-11.96, -1.01, 46.59], [-6.24, -4.34, 46.59], [-9.42, -1.46, 46.32], [-5.82, -1.77, 46.32], [-9.1, 0.71, 45.25], [-8.17, -5.41, 45.25], [-6.56, 0.25, 44.98], [-7.75, -2.84, 44.98], [-10.01, 0.37, 42.98], [-4.3, -2.96, 42.98], [-10.43, -2.21, 42.71], [-6.84, -2.51, 42.71], [-8.09, 1.44, 41.64], [-7.16, -4.68, 41.64], [-8.51, -1.13, 41.38], [-9.7, -4.22, 41.38], [-11.96, -1.01, 39.37], [-6.24, -4.34, 39.38], [-9.42, -1.46, 39.11], [-5.82, -1.77, 39.1], [-9.1, 0.71, 38.04], [-8.17, -5.41, 38.04], [-6.56, 0.25, 37.77], [-7.75, -2.84, 37.77], [-10.01, 0.37, 35.77], [-4.3, -2.96, 35.77], [-10.43, -2.21, 35.5], [-6.84, -2.51, 35.5], [-8.1, 1.44, 34.46], [-7.13, -4.68, 34.41], [-8.49, -1.11, 34.22], [-9.67, -4.21, 34.25], [-12.04, -1.13, 32.22], [-6.1, -4.22, 32.2], [-9.49, -1.4, 32.0], [-5.87, -1.75, 31.85], [-9.05, 0.68, 30.84], [-8.05, -5.36, 31.09], [-6.51, 0.3, 30.58], [-7.93, -2.78, 30.67], [-7.26, 2.27, 53.09], [-1.59, -0.94, 53.08], [-4.96, 1.77, 53.77], [-1.32, 1.41, 53.76], [-4.52, 3.78, 52.42], [-3.77, -2.06, 52.43], [-10.77, -3.11, 52.19], [-3.31, 0.72, 52.19], [-5.52, 3.57, 50.17], [-8.8, -6.15, 50.18], [-5.94, 1.0, 49.9], [-2.36, 0.71, 49.9], [-3.59, 4.65, 48.86], [-2.67, -1.47, 48.86], [-4.01, 2.08, 48.59], [-5.21, -1.01, 48.59], [-7.47, 2.2, 46.59], [-1.75, -1.13, 46.59], [-4.92, 1.75, 46.32], [-1.32, 1.44, 46.32], [-4.61, 3.92, 45.25], [-3.68, -2.2, 45.25], [-11.05, -2.96, 44.98], [-3.26, 0.37, 44.98], [-5.52, 3.58, 42.98], [-8.79, -6.17, 42.98], [-5.94, 1.01, 42.71], [-2.35, 0.7, 42.71], [-3.59, 4.65, 41.64], [-2.67, -1.47, 41.64], [-4.01, 2.08, 41.38], [-5.21, -1.01, 41.38], [-7.47, 2.2, 39.37], [-1.75, -1.13, 39.38], [-4.92, 1.75, 39.11], [-1.32, 1.44, 39.1], [-4.61, 3.92, 38.04], [-3.68, -2.2, 38.04], [-11.05, -2.96, 37.77], [-3.26, 0.37, 37.77], [-5.52, 3.58, 35.77], [-8.79, -6.17, 35.77], [-5.94, 1.01, 35.5], [-2.35, 0.7, 35.5], [-3.61, 4.64, 34.49], [-2.64, -1.47, 34.41], [-4.01, 2.09, 34.24], [-5.21, -1.01, 34.17], [-7.39, 2.26, 32.29], [-6.02, 5.31, 32.24], [-4.96, 1.86, 31.98], [-1.28, 1.5, 31.96], [-4.61, 3.9, 30.69], [-3.6, -2.11, 31.05], [-11.15, -2.98, 30.68], [-3.24, 0.43, 30.96]], "relaxed_positions_A": [[-4.69, 3.98, 6.81], [-2.41, 0.84, 6.71], [-0.51, -0.23, 7.6], [-2.7, 3.0, 7.48], [-3.35, 0.12, 8.81], [-10.21, -2.31, 8.92], [-5.67, 0.87, 8.95], [-7.95, -3.13, 8.88], [-9.09, -6.27, 10.85], [-2.28, 3.2, 10.88], [-4.57, 4.08, 10.88], [-2.38, 0.82, 10.89], [-10.27, -2.38, 12.88], [-5.66, 0.86, 12.88], [-3.39, 0.0, 12.89], [-8.0, -3.07, 12.91], [-0.09, 0.03, 14.8], [-4.59, 4.08, 14.82], [-2.32, 0.86, 14.84], [-2.35, 3.24, 14.86], [-3.51, 0.14, 16.75], [-7.88, -3.21, 16.77], [-10.15, -2.35, 16.78], [-5.77, 0.83, 16.78], [-4.66, 4.04, 18.77], [-2.28, 0.86, 18.77], [-0.01, 0.0, 18.78], [-2.39, 3.35, 18.8], [-3.46, 0.03, 20.69], [-10.19, -2.35, 20.72], [-5.7, 0.86, 20.73], [-7.96, -3.18, 20.76], [-0.13, 0.14, 22.64], [-2.28, 3.21, 22.66], [-4.55, 4.07, 22.67], [-2.4, 0.83, 22.67], [-10.25, -2.37, 24.63], [-5.68, 0.87, 24.66], [-3.45, -0.02, 24.63], [-7.99, -3.07, 24.69], [-0.18, 0.03, 26.54], [-4.62, 4.08, 26.66], [-2.38, 0.86, 26.58], [-2.45, 3.2, 26.5], [-3.41, 0.17, 28.6], [-8.07, -3.31, 28.3], [-10.3, -2.42, 28.43], [-5.74, 0.89, 28.39], [-6.92, -2.44, 6.81], [-9.17, 0.84, 6.71], [-7.26, -0.23, 7.6], [-4.93, -3.42, 7.48], [-10.11, 0.12, 8.81], [-3.46, -2.31, 8.92], [-7.9, -5.55, 8.95], [-5.72, 3.29, 8.88], [-6.86, 0.15, 10.85], [-4.51, -3.22, 10.88], [-6.8, -2.35, 10.88], [-9.14, 0.82, 10.89], [-3.51, -2.38, 12.88], [-7.89, -5.56, 12.88], [-10.15, 0.0, 12.89], [-5.77, 3.35, 12.91], [-6.84, 0.03, 14.8], [-6.81, -2.35, 14.82], [-9.08, 0.86, 14.84], [-4.58, -3.18, 14.86], [-10.26, 0.14, 16.75], [-5.65, 3.21, 16.77], [-3.4, -2.35, 16.78], [-8.0, -5.6, 16.78], [-6.89, -2.38, 18.77], [-9.04, 0.86, 18.77], [-6.77, 0.0, 18.78], [-4.62, -3.07, 18.8], [-10.22, 0.03, 20.69], [-3.44, -2.35, 20.72], [-7.93, -5.56, 20.73], [-5.73, 3.24, 20.76], [-6.88, 0.14, 22.64], [-4.51, -3.21, 22.66], [-6.78, -2.35, 22.67], [-9.15, 0.83, 22.67], [-3.55, -2.39, 24.7], [-7.89, -5.58, 24.7], [-10.16, -0.01, 24.66], [-5.79, 3.38, 24.71], [-6.93, 0.04, 26.52], [-6.81, -2.33, 26.61], [-9.15, 0.85, 26.65], [-4.6, -3.21, 26.66], [-10.12, 0.0, 28.64], [-5.69, 3.33, 28.68], [-3.47, -2.34, 28.63], [-12.5, 0.78, 28.62], [-11.67, -0.93, 53.17], [-6.0, -4.15, 53.16], [-9.37, -1.44, 53.85], [-5.73, -1.8, 53.84], [-8.93, 0.57, 52.5], [-8.18, -5.27, 52.51], [-6.19, 0.11, 52.27], [-7.72, -2.49, 52.27], [-9.92, 0.36, 50.25], [-4.22, -2.94, 50.26], [-10.34, -2.21, 49.98], [-6.77, -2.49, 49.98], [-8.0, 1.44, 48.93], [-7.07, -4.67, 48.94], [-8.42, -1.13, 48.67], [-9.62, -4.22, 48.67], [-11.88, -1.0, 46.66], [-6.16, -4.33, 46.67], [-9.33, -1.46, 46.4], [-5.73, -1.76, 46.4], [-9.01, 0.71, 45.33], [-8.08, -5.41, 45.33], [-6.47, 0.25, 45.06], [-7.67, -2.83, 45.06], [-9.93, 0.37, 43.06], [-4.21, -2.96, 43.06], [-10.35, -2.2, 42.79], [-6.76, -2.5, 42.79], [-8.0, 1.44, 41.72], [-7.07, -4.67, 41.72], [-8.42, -1.13, 41.46], [-9.62, -4.22, 41.46], [-11.88, -1.0, 39.45], [-6.16, -4.33, 39.46], [-9.33, -1.46, 39.19], [-5.73, -1.76, 39.18], [-9.01, 0.71, 38.12], [-8.08, -5.41, 38.12], [-6.47, 0.25, 37.85], [-7.67, -2.83, 37.85], [-9.93, 0.37, 35.85], [-4.21, -2.96, 35.85], [-10.35, -2.2, 35.58], [-6.76, -2.5, 35.58], [-8.01, 1.43, 34.52], [-7.05, -4.67, 34.48], [-8.42, -1.11, 34.25], [-9.58, -4.22, 34.29], [-11.97, -1.17, 32.28], [-6.23, -4.11, 32.13], [-9.45, -1.4, 32.04], [-5.74, -1.72, 32.06], [-9.06, 0.69, 30.87], [-7.98, -5.47, 31.16], [-6.58, 0.07, 30.48], [-7.67, -2.4, 30.42], [-7.18, 2.28, 53.17], [-1.51, -0.94, 53.16], [-4.87, 1.77, 53.85], [-1.24, 1.41, 53.84], [-4.43, 3.78, 52.5], [-3.69, -2.06, 52.51], [-10.68, -3.1, 52.27], [-3.23, 0.72, 52.27], [-5.43, 3.57, 50.25], [-8.72, -6.15, 50.26], [-5.85, 1.0, 49.98], [-2.28, 0.72, 49.98], [-3.51, 4.66, 48.93], [-2.58, -1.46, 48.94], [-3.93, 2.08, 48.67], [-5.13, -1.01, 48.67], [-7.39, 2.21, 46.66], [-1.67, -1.12, 46.67], [-4.84, 1.75, 46.4], [-1.24, 1.45, 46.4], [-4.52, 3.92, 45.33], [-3.59, -2.2, 45.33], [-10.96, -2.96, 45.06], [-3.18, 0.38, 45.06], [-5.44, 3.59, 43.06], [-8.7, -6.17, 43.06], [-5.86, 1.01, 42.79], [-2.27, 0.71, 42.79], [-3.51, 4.66, 41.72], [-2.58, -1.46, 41.72], [-3.93, 2.08, 41.46], [-5.13, -1.01, 41.46], [-7.39, 2.21, 39.45], [-1.67, -1.12, 39.46], [-4.84, 1.75, 39.19], [-1.24, 1.45, 39.18], [-4.52, 3.92, 38.12], [-3.59, -2.2, 38.12], [-10.96, -2.96, 37.85], [-3.18, 0.38, 37.85], [-5.44, 3.59, 35.85], [-8.7, -6.17, 35.85], [-5.86, 1.01, 35.58], [-2.27, 0.71, 35.58], [-3.52, 4.63, 34.57], [-2.53, -1.46, 34.5], [-3.93, 2.1, 34.26], [-5.05, -0.98, 34.3], [-7.35, 2.13, 32.25], [-5.92, 5.3, 32.27], [-4.91, 1.79, 32.04], [-1.19, 1.49, 31.98], [-4.54, 3.83, 30.76], [-3.54, -2.12, 31.15], [-11.01, -2.96, 30.68], [-3.16, 0.43, 30.98]], "largest_force_eV_per_A": 0.047}, "notes_on_the_results": {"warnings": ["The comparison with measurements had no search of the whole zone, and took every spin–orbit shift from r²SCAN, so it doesn't test how the edges of Cu₂GeSe₃ and ZnAs are found here."]}, "run_times": ["structure search with the learned potential PET-MAD and D3 (208 atoms): 320 s on 16 vCPUs (AMD EPYC).", "r²SCAN+rVV10 potentials and edges of a bulk crystal in our DFT code, 2 runs (12 to 16 atoms): 7 to 21 s each on 16 vCPUs (AMD EPYC).", "HSE06 band edges of a bulk crystal in our DFT code, 2 runs (12 to 16 atoms): 13 to 28 s each on 16 vCPUs (AMD EPYC).", "r²SCAN+rVV10 relaxation of a slab in our DFT code, 3 runs (96 to 208 atoms): 167 to 1,824 s each on 16 vCPUs (AMD EPYC).", "r²SCAN+rVV10 single point of a slab in our DFT code, 3 runs (96 to 208 atoms): 102 to 570 s each on 16 vCPUs (AMD EPYC).", "HSE06 band edges of Cu₂GeSe₃, at listed points and over the zone, in our DFT code (12 atoms): 37 s on 16 vCPUs (AMD EPYC).", "HSE06 band edges of Cu₂GeSe₃ over the zone, without and with spin–orbit coupling, each started from r²SCAN, in our DFT code (12 atoms): 747 s on 16 vCPUs (Intel Xeon).", "HSE06 band edges of ZnAs, at listed points and over the zone, in our DFT code (16 atoms): 15 s on 16 vCPUs (AMD EPYC)."]}